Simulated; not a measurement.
{"series": "Ordered monolayers: R = 1H,1H,2H,2H-perfluorohexyl; bare monoclinic HfO₂(-111); 3.44 molecules per nm²", "what_changes": "the head", "about": "These values are gathered from the members' own records, and the series may have further members that aren't given here. A pair of members is compared in the methods that have both. The methods disagree on it if two put it in opposite orders, each by more than any stated margin, and it's otherwise too close to tell if one is within that margin. Signs are counted likewise. A percentage is null where the mean size is within the margin. Agreement between methods doesn't show that they're right.", "quantities": [{"quantity": "the energy of the equation, per molecule, in eV", "methods_and_checks": ["Plane-wave PAW DFT in VASP 6.6.1, at 0 K with no vibrations. rev-vdW-DF2 relaxed the structures, and r²SCAN+rVV10, optB88-vdW and BEEF-vdW are single points on those. These calculations missed our marks against measured monolayers, as their changes of work function are off by 69 to 87%, mostly too negative, and their energies are unchecked. A second, harder search of 55 random layers found a packing over 0.1 eV lower for 3 of them, by up to 0.3 eV (16%). It moved their changes of work function, which depend strongly on the packing, by about 0.14 eV (12%) on average, and by up to 1.6 eV."], "members": [{"member": "R–COOH → RCOO* + H*", "rev-vdW-DF2": -2.65, "r²SCAN+rVV10": -3.04, "optB88-vdW": -3.03, "BEEF-vdW": -2.33}, {"member": "R–PO(OH)₂ → RPO₃H* + H*", "rev-vdW-DF2": -3.58, "r²SCAN+rVV10": -4.0, "optB88-vdW": -3.99, "BEEF-vdW": -3.11}, {"member": "R–SH → RS* + H*", "note": "Protons moved as it relaxed. In each cell the molecules have given 2 to the face, where by the equation they give 3. The values are of the relaxed structure.", "rev-vdW-DF2": -1.74, "r²SCAN+rVV10": -2.01, "optB88-vdW": -2.05, "BEEF-vdW": -1.43}], "agreement": {"margin": 0.1, "all methods": {"on_each_member's_sign": {"agree": 3, "disagree": 0}, "on_each_pair's_order": {"agree": 3, "disagree": 0}}, "r²SCAN+rVV10 against rev-vdW-DF2": {"on_each_member's_sign": {"agree": 3, "disagree": 0}, "on_each_pair's_order": {"agree": 3, "disagree": 0}, "mean_difference": -0.36, "mean_absolute_difference_as_percent_of_the_mean_size": 13.6, "mean_absolute_difference_in_changes_between_members_as_percent_of_their_mean_size": 8.2}, "optB88-vdW against rev-vdW-DF2": {"on_each_member's_sign": {"agree": 3, "disagree": 0}, "on_each_pair's_order": {"agree": 3, "disagree": 0}, "mean_difference": -0.367, "mean_absolute_difference_as_percent_of_the_mean_size": 13.8, "mean_absolute_difference_in_changes_between_members_as_percent_of_their_mean_size": 5.4}, "BEEF-vdW against rev-vdW-DF2": {"on_each_member's_sign": {"agree": 3, "disagree": 0}, "on_each_pair's_order": {"agree": 3, "disagree": 0}, "mean_difference": 0.367, "mean_absolute_difference_as_percent_of_the_mean_size": 13.8, "mean_absolute_difference_in_changes_between_members_as_percent_of_their_mean_size": 8.7}}}, {"quantity": "the change of work function, in eV", "methods_and_checks": ["Plane-wave PAW DFT in VASP 6.6.1, at 0 K with no vibrations. rev-vdW-DF2 relaxed the structures, and r²SCAN+rVV10, optB88-vdW and BEEF-vdW are single points on those. These calculations missed our marks against measured monolayers, as their changes of work function are off by 69 to 87%, mostly too negative, and their energies are unchecked. A second, harder search of 55 random layers found a packing over 0.1 eV lower for 3 of them, by up to 0.3 eV (16%). It moved their changes of work function, which depend strongly on the packing, by about 0.14 eV (12%) on average, and by up to 1.6 eV."], "members": [{"member": "R–COOH → RCOO* + H*", "rev-vdW-DF2": -0.76, "r²SCAN+rVV10": -0.75, "optB88-vdW": -0.75, "BEEF-vdW": -0.64}, {"member": "R–PO(OH)₂ → RPO₃H* + H*", "rev-vdW-DF2": 0.07, "r²SCAN+rVV10": 0.12, "optB88-vdW": 0.08, "BEEF-vdW": 0.18}, {"member": "R–SH → RS* + H*", "note": "Protons moved as it relaxed. In each cell the molecules have given 2 to the face, where by the equation they give 3. The values are of the relaxed structure.", "rev-vdW-DF2": 0.14, "r²SCAN+rVV10": 0.19, "optB88-vdW": 0.16, "BEEF-vdW": 0.24}], "agreement": {"margin": 0.3, "all methods": {"on_each_member's_sign": {"agree": 1, "disagree": 0, "too_close_to_tell": 2}, "on_each_pair's_order": {"agree": 2, "disagree": 0, "too_close_to_tell": 1}}, "r²SCAN+rVV10 against rev-vdW-DF2": {"on_each_member's_sign": {"agree": 1, "disagree": 0, "too_close_to_tell": 2}, "on_each_pair's_order": {"agree": 2, "disagree": 0, "too_close_to_tell": 1}, "mean_difference": 0.0367, "mean_absolute_difference_as_percent_of_the_mean_size": 11.3, "mean_absolute_difference_in_changes_between_members_as_percent_of_their_mean_size": 4.4}, "optB88-vdW against rev-vdW-DF2": {"on_each_member's_sign": {"agree": 1, "disagree": 0, "too_close_to_tell": 2}, "on_each_pair's_order": {"agree": 2, "disagree": 0, "too_close_to_tell": 1}, "mean_difference": 0.0133, "mean_absolute_difference_as_percent_of_the_mean_size": 4.1, "mean_absolute_difference_in_changes_between_members_as_percent_of_their_mean_size": 1.1}, "BEEF-vdW against rev-vdW-DF2": {"on_each_member's_sign": {"agree": 1, "disagree": 0, "too_close_to_tell": 2}, "on_each_pair's_order": {"agree": 2, "disagree": 0, "too_close_to_tell": 1}, "mean_difference": 0.11, "mean_absolute_difference_as_percent_of_the_mean_size": 34.0, "mean_absolute_difference_in_changes_between_members_as_percent_of_their_mean_size": 2.2}}}]}